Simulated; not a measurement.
{"material": "Pnma TiSi(001) on P6₃/m Si₃N₄(0001)", "family": "metals on semiconductors and insulators", "design": {"substrate": "Si3N4", "film": "TiSi", "fit": 1}, "method": "One abrupt interface between two stoichiometric slabs in vacuum, at 0 K, with the film strained to the substrate. Indices are on the axes of each space group's standard setting. Each crystal was relaxed beforehand in r²SCAN+rVV10 in VASP. The learned potential PET-MAD ranked its faces and endings, and with D3 chose the arrangement, and but for magnetic metals and some other magnets set the film's thinning and inner displacements and each slab's far face, which DFT holds as they are. r²SCAN+rVV10 in our DFT code (PAW, 480 eV, dipole correction) relaxed up to 6 Å on each side of the interface, and the same atoms of each slab alone, for up to three pairs of endings. The values are those of the pair with the highest work of separation less the cost of its two cuts, which is the potential's less what the bare slabs gain in DFT. Band edges are those of the unstrained bulk crystals in HSE06, plus any spin–orbit shift from r²SCAN in VASP, lined up by the atoms' potentials in each slab's middle, and followed to the interface along any field there.", "check_against_measurements": {"summary": "The barriers were compared with published measurements on 249 pairs, whatever face was measured and with a pair's two barriers related by its measured gap, and were 0.45 eV off for electrons and 0.53 for holes (root mean square), with the largest misses on wide gaps. Their differences between two substrates under one metal beat predicting none, though for electrons only narrowly without the gaps of over 5 eV, but those between two metals on one substrate didn't: they were 0.44 eV off against 0.38, though 70% of those measured at 0.2 eV or more had the right sign. The works were compared with those of 62 pairs, mostly from liquid drops on ceramics or glass and then raised by 28% (the median by which the solid metals' calculated surface energies exceed their liquids' measured surface tensions), and were 0.76 J/m² too high on average, most of all on nitrides, SiC and diamond, and their differences were worse than predicting none (1.04 against 0.54 J/m²). The dipole is unchecked. Where two metals' barriers were calculated to differ by 0.65 eV or more, the measured difference was typically a third of that, so a ranking of metals is the calculation's, and may not hold in real contacts. The 25 electron barriers that were calculated at 0.6 eV or less, with 1.5 eV or more for holes, were 0.5 eV too low on average. About a fifth of the library was added after this comparison: most of its magnets, ordered alloys and semimetals, every crystal of over 24 atoms, and those with Pr, Nd or a noble gas. Eleven electron barriers with those metals, seven of them Cr's, were then 0.77 eV off, or 0.43 without Cr on BN, which was 2.2 eV too low. Three more were stopped unfinished.", "properties": {"electron barrier": {"bar": "missed, with an error in a change of substrate of 0.63 eV, against a bar of 0.40 and 1.31 for predicting no change", "least_change_taken_as_resolved": "0.65 eV"}, "hole barrier": {"bar": "missed, with an error in a change of substrate of 0.80 eV, against a bar of 0.40 and 1.71 for predicting no change", "least_change_taken_as_resolved": "0.8 eV"}}, "failed": {"a barrier's change between two metals on one substrate": "an error of 0.44 eV, against a bar of 0.40 and 0.38 for predicting no change", "work of separation": "an error in a change of 1.04 J/m², against a bar of 0.45 and 0.54 for predicting no change"}}, "known_limit": "Against measurements of liquid metals on crystals with a gap, this method's works of separation did worse than predicting no change. They are those of ideal, clean faces, and can be many times the measured ones, above all on diamond, SiC and nitrides.", "warnings": ["Nothing tests how far the two crystals would react in time, or whether this interface could be grown. Other faces, endings or oxygen contents can give very different values."], "substrate": {"formula": "Si3N4", "space_group": "P6_3/m", "lattice_lengths_A": [7.597, 7.597, 2.903], "face": "(0001)", "cells_in_the_ending": 1, "outer_planes_before_relaxing": "Si₃N₄, Si₃N₄ at 1.5 Å, Si₃N₄ at 2.9 Å", "on_the_relaxed_bare_face": "each element's outermost atom lies at a depth of 0.0 Å for N and 0.5 Å for Si", "hse06_gap_eV": 5.79, "r2scan_rvv10_gap_without_spin_orbit_coupling_eV": 4.97, "spin_orbit_coupling_included": false, "bare_ionisation_energy_eV": 6.82, "bare_electron_affinity_eV": 1.03}, "film": {"formula": "TiSi", "space_group": "Pnma", "lattice_lengths_A": [6.5, 3.627, 4.988], "face": "(001)", "cells_in_the_ending": 1, "outer_planes_before_relaxing": "TiSi, TiSi at 1.2 Å, TiSi at 2.5 Å", "on_the_relaxed_bare_face": "each element's outermost atom lies at a depth of 0.0 Å for Si and 0.1 Å for Ti", "note": "The lattice lengths are the unstrained crystal's, and the bare levels the strained film's.", "bare_work_function_eV": 4.01}, "fit": "2 cells of TiSi(001) on 1 of Si₃N₄(0001), with [010] along [11-20], in 50.0 Å² and 131 atoms; the film is strained by +4.7% and +1.2% in the plane and −1.3% along its normal", "values": {"electron_barrier_eV": 3.37, "hole_barrier_eV": 2.42, "work_of_separation_J_per_m2": 2.9, "shortest_distance_across_A": 1.81, "interface_dipole_eV": -0.39}, "standard_errors": {}, "definitions": {"electron_barrier_eV": "The substrate's conduction edge less the Fermi level.", "hole_barrier_eV": "The Fermi level less the substrate's valence edge.", "work_of_separation_J_per_m2": "The energy to part the interface into two relaxed slabs, with the film still strained.", "shortest_distance_across_A": "The shortest distance between an atom of the substrate and one of the film.", "interface_dipole_eV": "How far joining raises the film's levels against the substrate's, from where a common vacuum level puts them."}, "search": ["the learned potential PET-MAD, with D3's dispersion, relaxed 32 placings, and has a work of separation of 3.07 J/m² for this one", "Si₃N₄ ends, before relaxing and in one cell of its face, in Si₃N₄, Si₃N₄ at 1.5 Å, Si₃N₄ at 2.9 Å", "TiSi ends, before relaxing and in one cell of its face, in TiSi, TiSi at 1.2 Å, TiSi at 2.5 Å"], "other_endings": [], "bonding": "shortest distance across 1.81 Å (Si–N, the film's atom first); contacts within 1.17 times their covalent radii and 0.7 Å of both atoms' shortest: Si–N 4.0 per nm² at 1.81–1.91 Å, Ti–N 10.0 per nm² at 2.14–2.61 Å, Si–Si 4.0 per nm² at 2.38–2.45 Å, Ti–Si 10.0 per nm² at 2.51–3.05 Å", "structure": {"cell_A": [[7.597, 0.0, 0.0], [-3.799, 6.579, 0.0], [0.0, 0.0, 43.2]], "symbols": "Si Si Si N N N N Si Si Si N N N N Si Si Si N N N N Si Si Si N N N N Si Si Si N N N N Si Si Si N N N N Si Si Si N N N N Si Si Si N N N N Si Si Si N N N N Si Si Si N N N N Si Si Si N N N N Si Si Si N N N N Si Si Si N N N N Ti Si Si Ti Ti Si Si Ti Ti Si Si Ti Ti Si Si Ti Ti Si Si Ti Ti Si Si Ti Ti Si Si Ti Ti Si Si Ti Ti Si Si Ti Ti Si Si Ti", "substrate_atoms": 91, "positions_from_the_learned_potential_A": [[0.04, 2.71, 7.15], [-1.48, 5.19, 7.16], [1.43, 5.27, 7.15], [-0.0, 4.39, 6.69], [1.41, 1.93, 6.89], [4.76, 4.4, 6.88], [5.22, 0.26, 6.88], [3.98, 3.91, 8.29], [5.19, 1.18, 8.29], [2.23, 1.5, 8.29], [3.8, 2.19, 8.34], [2.34, 4.55, 8.38], [-1.04, 2.27, 8.38], [-1.32, 6.34, 8.39], [-0.19, 2.65, 9.86], [-1.41, 5.41, 9.86], [1.59, 5.1, 9.86], [-0.0, 4.39, 9.8], [1.38, 1.91, 9.81], [4.76, 4.43, 9.81], [5.25, 0.24, 9.81], [4.01, 3.91, 11.27], [5.18, 1.16, 11.27], [2.21, 1.52, 11.27], [3.8, 2.19, 11.27], [2.42, 4.6, 11.28], [-1.02, 2.19, 11.28], [-1.39, 6.37, 11.28], [-0.22, 2.67, 12.72], [-1.38, 5.43, 12.72], [1.59, 5.06, 12.72], [-0.0, 4.39, 12.72], [1.37, 1.97, 12.72], [4.82, 4.41, 12.72], [5.2, 0.2, 12.72], [4.01, 3.91, 14.18], [5.18, 1.15, 14.18], [2.21, 1.52, 14.18], [3.8, 2.19, 14.18], [2.43, 4.61, 14.18], [-1.02, 2.17, 14.18], [-1.41, 6.38, 14.18], [-0.22, 2.67, 15.63], [-1.38, 5.43, 15.63], [1.59, 5.06, 15.63], [-0.0, 4.39, 15.63], [1.37, 1.97, 15.63], [4.82, 4.41, 15.63], [5.2, 0.2, 15.63], [4.01, 3.91, 17.08], [5.18, 1.15, 17.08], [2.21, 1.52, 17.08], [3.8, 2.19, 17.08], [2.43, 4.61, 17.08], [-1.02, 2.17, 17.08], [-1.41, 6.38, 17.08], [-0.22, 2.67, 18.53], [-1.38, 5.43, 18.53], [1.59, 5.06, 18.53], [-0.0, 4.39, 18.53], [1.37, 1.97, 18.53], [4.82, 4.41, 18.53], [5.2, 0.2, 18.53], [4.0, 3.91, 19.99], [5.18, 1.15, 19.97], [2.21, 1.51, 19.97], [3.8, 2.19, 20.03], [2.42, 4.62, 19.99], [-1.03, 2.18, 19.95], [-1.43, 6.37, 19.99], [-0.2, 2.72, 21.34], [-1.41, 5.42, 21.44], [1.61, 5.08, 21.46], [0.01, 4.42, 21.48], [1.37, 2.0, 21.4], [4.8, 4.37, 21.46], [5.21, 0.22, 21.43], [4.02, 3.88, 22.95], [5.21, 1.17, 22.88], [2.12, 1.52, 22.88], [3.75, 2.14, 23.11], [2.46, 4.62, 22.91], [-1.11, 2.31, 22.72], [-1.52, 6.39, 22.88], [-0.34, 2.93, 24.12], [-1.41, 5.56, 24.4], [1.79, 5.12, 24.48], [0.07, 4.59, 24.45], [1.14, 2.02, 24.23], [4.94, 4.31, 24.38], [5.44, 0.27, 24.32], [-0.26, 4.56, 36.43], [-2.16, 6.23, 36.51], [5.44, 2.88, 35.61], [-0.26, 1.02, 35.43], [-2.15, 5.24, 34.11], [-0.26, 3.43, 34.09], [7.34, 0.16, 33.03], [5.44, 1.97, 33.0], [-0.26, 4.35, 31.7], [-2.15, 6.18, 31.63], [5.44, 2.89, 30.59], [-0.25, 1.07, 30.56], [-2.13, 5.28, 29.22], [-0.26, 3.44, 29.2], [7.37, 0.13, 28.2], [5.47, 1.96, 28.07], [-0.12, 4.33, 26.81], [-2.1, 6.3, 26.62], [5.48, 3.08, 25.71], [-0.53, 1.01, 25.73], [3.54, 4.56, 36.43], [1.64, 6.23, 36.51], [1.64, 2.88, 35.61], [3.54, 1.02, 35.43], [1.65, 5.24, 34.11], [3.54, 3.43, 34.09], [3.54, 0.16, 33.03], [1.65, 1.97, 33.0], [3.54, 4.35, 31.7], [1.65, 6.18, 31.63], [1.65, 2.89, 30.59], [3.54, 1.08, 30.54], [1.63, 5.25, 29.31], [3.55, 3.47, 29.12], [3.53, 0.17, 28.18], [1.62, 1.96, 28.1], [3.49, 4.42, 26.6], [1.66, 6.09, 26.98], [1.86, 2.67, 25.75], [4.0, 1.06, 25.69]], "relaxed_positions_A": [[0.04, 2.71, 7.15], [-1.48, 5.19, 7.16], [1.43, 5.27, 7.15], [-0.0, 4.39, 6.69], [1.41, 1.93, 6.89], [4.76, 4.4, 6.88], [5.22, 0.26, 6.88], [3.98, 3.91, 8.29], [5.19, 1.18, 8.29], [2.23, 1.5, 8.29], [3.8, 2.19, 8.34], [2.34, 4.55, 8.38], [-1.04, 2.27, 8.38], [-1.32, 6.34, 8.39], [-0.19, 2.65, 9.86], [-1.41, 5.41, 9.86], [1.59, 5.1, 9.86], [-0.0, 4.39, 9.8], [1.38, 1.91, 9.81], [4.76, 4.43, 9.81], [5.25, 0.24, 9.81], [4.01, 3.91, 11.27], [5.18, 1.16, 11.27], [2.21, 1.52, 11.27], [3.8, 2.19, 11.27], [2.42, 4.6, 11.28], [-1.02, 2.19, 11.28], [-1.39, 6.37, 11.28], [-0.22, 2.67, 12.72], [-1.38, 5.43, 12.72], [1.59, 5.06, 12.72], [0.0, 4.39, 12.72], [1.37, 1.97, 12.72], [4.82, 4.41, 12.72], [5.2, 0.2, 12.72], [4.01, 3.91, 14.18], [5.18, 1.15, 14.18], [2.21, 1.52, 14.18], [3.8, 2.19, 14.18], [2.43, 4.61, 14.18], [-1.02, 2.17, 14.18], [-1.41, 6.38, 14.18], [-0.22, 2.67, 15.63], [-1.38, 5.43, 15.63], [1.59, 5.06, 15.63], [0.0, 4.39, 15.63], [1.37, 1.97, 15.63], [4.82, 4.41, 15.63], [5.2, 0.2, 15.63], [4.01, 3.91, 17.08], [5.18, 1.15, 17.08], [2.21, 1.52, 17.08], [3.8, 2.19, 17.08], [2.43, 4.61, 17.08], [-1.02, 2.17, 17.08], [-1.41, 6.38, 17.08], [-0.22, 2.67, 18.53], [-1.38, 5.43, 18.53], [1.59, 5.06, 18.53], [0.0, 4.39, 18.53], [1.37, 1.97, 18.53], [4.82, 4.41, 18.53], [5.2, 0.2, 18.53], [4.0, 3.91, 20.0], [5.18, 1.15, 19.98], [2.21, 1.51, 19.98], [3.79, 2.19, 20.01], [2.42, 4.63, 20.0], [-1.03, 2.18, 19.95], [-1.42, 6.37, 19.99], [-0.21, 2.72, 21.36], [-1.41, 5.42, 21.44], [1.62, 5.09, 21.48], [0.01, 4.43, 21.47], [1.37, 2.0, 21.42], [4.8, 4.37, 21.46], [5.21, 0.23, 21.45], [4.03, 3.89, 22.97], [5.2, 1.18, 22.9], [2.12, 1.52, 22.91], [3.74, 2.15, 23.11], [2.47, 4.63, 22.93], [-1.11, 2.32, 22.73], [-1.52, 6.39, 22.86], [-0.36, 2.94, 24.14], [-1.39, 5.6, 24.42], [1.81, 5.14, 24.52], [0.07, 4.59, 24.48], [1.12, 2.02, 24.26], [4.98, 4.3, 24.39], [5.43, 0.29, 24.34], [-0.28, 4.55, 36.49], [-2.18, 6.22, 36.58], [5.42, 2.86, 35.68], [-0.27, 1.0, 35.5], [-2.17, 5.23, 34.18], [-0.27, 3.41, 34.16], [7.32, 0.14, 33.1], [5.43, 1.96, 33.07], [-0.28, 4.34, 31.76], [-2.17, 6.16, 31.7], [5.43, 2.87, 30.66], [-0.27, 1.06, 30.61], [-2.15, 5.25, 29.28], [-0.28, 3.41, 29.23], [7.35, 0.1, 28.25], [5.43, 1.93, 28.12], [-0.15, 4.3, 26.86], [-2.15, 6.3, 26.65], [5.48, 3.04, 25.74], [-0.54, 1.04, 25.76], [3.52, 4.55, 36.49], [1.62, 6.22, 36.58], [1.62, 2.86, 35.68], [3.52, 1.0, 35.5], [1.63, 5.23, 34.18], [3.53, 3.41, 34.16], [3.52, 0.14, 33.1], [1.63, 1.96, 33.07], [3.52, 4.34, 31.76], [1.63, 6.16, 31.7], [1.63, 2.87, 30.66], [3.53, 1.05, 30.6], [1.59, 5.23, 29.36], [3.52, 3.44, 29.15], [3.5, 0.13, 28.21], [1.56, 1.93, 28.15], [3.53, 4.43, 26.55], [1.66, 6.08, 27.02], [1.9, 2.6, 25.78], [3.96, 1.01, 25.73]], "largest_force_eV_per_A": 0.061}, "run_times": ["structure search with the learned potential PET-MAD and D3 (131 atoms): 467 s on 16 vCPUs (AMD EPYC).", "r²SCAN+rVV10 potentials and edges of a bulk crystal in our DFT code (14 atoms): 7 s on 16 vCPUs (AMD EPYC).", "HSE06 band edges of a bulk crystal in our DFT code (14 atoms): 12 s on 16 vCPUs (AMD EPYC).", "r²SCAN+rVV10 relaxation of a slab in our DFT code, 3 runs (40 to 131 atoms): 64 to 488 s each on 16 vCPUs (AMD EPYC, Intel Xeon).", "r²SCAN+rVV10 single point of a slab in our DFT code, 3 runs (40 to 131 atoms): 43 to 769 s each on 16 vCPUs (AMD EPYC, Intel Xeon)."]}